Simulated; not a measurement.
{"series": "Tensile strength of grain boundaries of NiAl (CsCl type) with Zr in place of Al", "what_changes": "the boundary, and with it the coverage", "about": "These values are gathered from the members' own records, and the series may have further members that aren't given here. A pair of members is compared in the methods that have both. The methods disagree on it if two put it in opposite orders, each by more than any stated margin, and it's otherwise too close to tell if one is within that margin. Signs are counted likewise. A percentage is null where the mean size is within the margin. Agreement between methods doesn't show that they're right.", "quantities": [{"quantity": "the ideal tensile strength, in GPa", "methods_and_checks": ["Plane-wave PAW DFT in VASP 6.6.1 (our patched build, which its runs name), at 0 K, without vibrations or spin–orbit coupling. A periodic bicrystal is stretched along its boundaries' normal, with its width held at the bulk's and no shear strain, and its atoms are relaxed at each step. The strength is the highest normal stress on that path. r²SCAN, PBEsol and RPBE each have a path of their own, on their own lattice and with their own random shaking. The cell is too small for a crack or a dislocation to start locally, so this is an ideal strength, far above a real one. In our tests, other shaking and a finer k-mesh changed 15 strengths of six boundaries by a median 2%, but one by over 10% (Cu with Bi), and moved Cu's stresses before the peak by up to 9% of its strength, and Al's by about 5%. Merely rerunning an Ir boundary that rearranges changed its strength by up to 12%. Doubling the cell's narrow side lowered the strength of Mo's Σ5 (310) by 11%, and made the Σ3 (111) of Mo and W give way sooner too, but didn't change that of NiAl's Σ5 (310). A second code, our DFT code, with the unstretched cell's height and shear relaxed, gave seven r²SCAN strengths from 5% lower to 0.5% higher. Guests' effects on this strength in compounds have no lab check."], "members": [{"member": "Σ5 (210)[001] symmetric tilt boundary, at 2.7 atoms per nm²", "r²SCAN": 18.7, "PBEsol": 19.6, "RPBE": 16.3}, {"member": "Σ5 (310)[001] symmetric tilt boundary, at 1.9 atoms per nm²", "note": "In r²SCAN, PBEsol and RPBE, the boundary with Zr left its starting form before its highest stress, as neighbours slid by over 1 Å, so that is a rearranged structure's.", "r²SCAN": 16.4, "PBEsol": 16.3, "RPBE": 13.9}, {"member": "Σ9 (221)[1-10] symmetric tilt boundary, at 4.1 atoms per nm²", "note": "Of its clean, unstrained form in our DFT code: few or none of the search's random starts led straight to this form, so a lower one may well exist. In r²SCAN, the boundary with Zr gave way in part before its highest stress, so that is a rearranged structure's, and may depend much on the steps and the shaking.", "r²SCAN": 21.9, "PBEsol": 22.0, "RPBE": 18.7}], "agreement": {"margin": 1.1, "all methods": {"on_each_member's_sign": {"agree": 3, "disagree": 0}, "on_each_pair's_order": {"agree": 3, "disagree": 0}}, "PBEsol against r²SCAN": {"on_each_member's_sign": {"agree": 3, "disagree": 0}, "on_each_pair's_order": {"agree": 3, "disagree": 0}, "mean_difference": 0.3, "mean_absolute_difference_as_percent_of_the_mean_size": 1.9, "mean_absolute_difference_in_changes_between_members_as_percent_of_their_mean_size": 18.2}, "RPBE against r²SCAN": {"on_each_member's_sign": {"agree": 3, "disagree": 0}, "on_each_pair's_order": {"agree": 3, "disagree": 0}, "mean_difference": -2.7, "mean_absolute_difference_as_percent_of_the_mean_size": 14.2, "mean_absolute_difference_in_changes_between_members_as_percent_of_their_mean_size": 14.5}}}, {"quantity": "its change from that of the clean boundary, in per cent", "methods_and_checks": ["Plane-wave PAW DFT in VASP 6.6.1 (our patched build, which its runs name), at 0 K, without vibrations or spin–orbit coupling. A periodic bicrystal is stretched along its boundaries' normal, with its width held at the bulk's and no shear strain, and its atoms are relaxed at each step. The strength is the highest normal stress on that path. r²SCAN, PBEsol and RPBE each have a path of their own, on their own lattice and with their own random shaking. The cell is too small for a crack or a dislocation to start locally, so this is an ideal strength, far above a real one. In our tests, other shaking and a finer k-mesh changed 15 strengths of six boundaries by a median 2%, but one by over 10% (Cu with Bi), and moved Cu's stresses before the peak by up to 9% of its strength, and Al's by about 5%. Merely rerunning an Ir boundary that rearranges changed its strength by up to 12%. Doubling the cell's narrow side lowered the strength of Mo's Σ5 (310) by 11%, and made the Σ3 (111) of Mo and W give way sooner too, but didn't change that of NiAl's Σ5 (310). A second code, our DFT code, with the unstretched cell's height and shear relaxed, gave seven r²SCAN strengths from 5% lower to 0.5% higher. Guests' effects on this strength in compounds have no lab check."], "members": [{"member": "Σ5 (210)[001] symmetric tilt boundary, at 2.7 atoms per nm²", "r²SCAN": -0.8, "PBEsol": -2.6, "RPBE": -0.6}, {"member": "Σ5 (310)[001] symmetric tilt boundary, at 1.9 atoms per nm²", "note": "In r²SCAN, PBEsol and RPBE, the boundary with Zr left its starting form before its highest stress, as neighbours slid by over 1 Å, so that is a rearranged structure's.", "r²SCAN": -22.4, "PBEsol": -22.7, "RPBE": -20.7}, {"member": "Σ9 (221)[1-10] symmetric tilt boundary, at 4.1 atoms per nm²", "note": "Of its clean, unstrained form in our DFT code: few or none of the search's random starts led straight to this form, so a lower one may well exist. In r²SCAN, the boundary with Zr gave way in part before its highest stress, so that is a rearranged structure's, and may depend much on the steps and the shaking.", "r²SCAN": -3.1, "PBEsol": -1.4, "RPBE": 1.1}], "agreement": {"margin": 10.0, "all methods": {"on_each_member's_sign": {"agree": 1, "disagree": 0, "too_close_to_tell": 2}, "on_each_pair's_order": {"agree": 2, "disagree": 0, "too_close_to_tell": 1}}, "PBEsol against r²SCAN": {"on_each_member's_sign": {"agree": 1, "disagree": 0, "too_close_to_tell": 2}, "on_each_pair's_order": {"agree": 2, "disagree": 0, "too_close_to_tell": 1}, "mean_difference": -0.133, "mean_absolute_difference_as_percent_of_the_mean_size": null, "mean_absolute_difference_in_changes_between_members_as_percent_of_their_mean_size": 16.2}, "RPBE against r²SCAN": {"on_each_member's_sign": {"agree": 1, "disagree": 0, "too_close_to_tell": 2}, "on_each_pair's_order": {"agree": 2, "disagree": 0, "too_close_to_tell": 1}, "mean_difference": 2.03, "mean_absolute_difference_as_percent_of_the_mean_size": null, "mean_absolute_difference_in_changes_between_members_as_percent_of_their_mean_size": 18.5}}}]}